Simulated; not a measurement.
{"reaction": "WOF4 + (CH3)2NNH2 → WO(CH3N(CH3)NH)F3 + HF", "what": "Protolysis in the gas: the CH3N(CH3)NH of (CH3)2NNH2 takes the place of F on W, and that leaves with its H.", "about": "One reaction of two uncharged molecules in the gas. The first is a precursor for atomic layer or chemical vapour deposition, a fragment of one or the product of its earlier exchanges, and the other a co-reactant, etchant, by-product or radical that it may meet. Such reactions run where doses overlap, and are only analogues of those on a surface. The reaction was listed by rule, so the same pair may react faster in another way, and its molecules may never have been made. Each is taken as a monomer, though some, such as BH3 and many of Al's, dimerise. Formulas show which atoms are joined, and no multiple bonds.", "method": {"program": "PySCF 2.15.1, in Gaussian basis sets with density fitting. Elements beyond Kr have scalar-relativistic core potentials, and lighter ones no relativity.", "search": "The learned potential OrbMol-v2 searched each molecule's shapes, conformers and spins. It sought the path from random guesses with the bonds half made, and by drawing the free molecules together, and followed each saddle down on both sides. Isomers of one complex are taken to interconvert freely.", "structures": "The lowest few forms of each molecule and the lowest path's saddles were relaxed in ωB97X-D3(BJ), in def2-TZVP with def2-SVP on C and H. So were that path's intermediates, and the reactants' complex and the deepest one where the potential binds them by over 34 kJ/mol, in one whole spin. That functional also gave the harmonic vibrations (by finite differences), the dipoles, the Mayer bond orders and the Hirshfeld charges, whose free atoms are spherical, spin-restricted Hartree–Fock ones.", "energies": "Single points on those structures in def2-TZVPD, with no counterpoise correction. ωB97M-V is the main method, and each molecule has the spin that is lowest in it. Open shells are unrestricted, and so is a singlet saddle, pair's complex or molecule with a partly filled d shell, where ωB97X-D3(BJ) finds that lower. Those states were tested for stability only in that functional, from which the others start. The d⁰ molecules of Cr, Ru and Os were tested too, unless a doubt says otherwise, but are taken as open shells only where all four functionals prefer that by 8 kJ/mol or more, since exact exchange favours it. Other singlet molecules are restricted and untested. r²SCAN has no exact exchange, and usually puts barriers too low. Spin–orbit coupling is left out, but for the levels of free O, OH and halogen atoms, which are from separate first-order PBE0 runs in our DFT code.", "CCSD(T)": "On restricted Hartree–Fock orbitals with a frozen core, in def2-TZVPP, plus MP2's change on going to def2-QZVPP. It isn't extrapolated to a complete basis. Transition metals' outer s and p shells, and the d shells of Ga to Br and In to I, are correlated in these valence bases with no counterpoise correction, which overbinds their saddles and complexes (by up to 26 kJ/mol, or 39%, in a few tests in MP2).", "thermal_terms": "Ideal gases at 1 bar, of rigid rotors with unscaled harmonic vibrations, each in one conformer. The entropy of modes under about 100 cm⁻¹ is damped by Grimme's formula. All the methods share these terms.", "rates": "Transition-state theory from the free reactants over each saddle, with Eckart's tunnelling. That is in series with their meeting, as hard spheres 5 Å across, and with the products' parting, by detailed balance with such a meeting (or for a single product, with its falling apart at kT/h). They're forward rates, in the limit of high pressure, with any complex in a steady state. An error of 10 kJ/mol changes one eightfold at 300 °C. The shared entropies' error can be tenfold too, and isn't in the spread."}, "known_errors": ["Against measurements on small molecules, ωB97M-V missed three of our five marks. Its reaction enthalpies are off by 7 kJ/mol on average (8%) in 27 cases with no transition metal, which passed, and by 20 (24%) in 14 with one, which missed. Its 16 rates of abstraction are off threefold on average, which passed. Its 12 other rates are off twentyfold, and their changes between like cases by 106%, which missed. The worst are its only two of transition metals: Ti(NMe2)4 with NH3 is ten million times too slow, for no known reason, and Fe(CO)4 with H2, which changes spin, 20,000 times too fast. Its 20 activation energies are off by 7 kJ/mol (42%), which missed. In that order CCSD(T), which lacks that Ti case, is off by 6%, 16%, elevenfold, eightfold and 21%. Four more cases have no calculated rate. Nearly all the rates are of silanes and germanes, and none is of Mo, W, Ru, Rh or Ir, nor of an exchange between centres, a silylation, an addition to an oxo or a transfer of O.", "In 47 random cases with a rate, most of them small, a separate search from other random starts gave one over ten times higher in 1 (2%), by 300,000 times, and over ten times lower in 2.", "DFT refines only the potential's lowest saddle for a stage, unless that fails. "], "molecules": {"WOF4": {"spin": "singlet", "reacting_bonds": ["W–F 1.85 Å, order 1.02"], "charges_e": ["W +1.01"], "dipole_D": 0.39, "symmetry_number": 4}, "(CH3)2NNH2": {"spin": "singlet", "reacting_bonds": ["H–N 1.01 Å, order 0.99"], "dipole_D": 1.7, "symmetry_number": 1}, "WO(CH3N(CH3)NH)F3": {"spin": "singlet", "reacting_bonds": ["W–N 1.97 Å, order 1.02; summed over that group's 2 donor atoms, 1.50"], "charges_e": ["W +0.83"], "dipole_D": 7.49, "symmetry_number": 1}, "HF": {"spin": "singlet", "reacting_bonds": ["H–F 0.93 Å, order 0.97"], "dipole_D": 1.9, "symmetry_number": 1}}, "reaction_enthalpy_at_298_K_kJ_mol": {"ωB97M-V": 2.2, "PW6B95-D3(BJ)": -7.3, "PBE0-D3(BJ)": -4.9, "r²SCAN-D4": 5.5, "CCSD(T)": -14.2, "range": "19.7 kJ/mol, of values near zero", "signs": "differ"}, "of_which_zero_point_kJ_mol": -5.8, "reaction_entropy_at_298_K_J_mol_K": -34.4, "ωB97M-V_reaction_free_energy_at_1_bar_kJ_mol": {"100 °C": 15.3, "200 °C": 18.7, "300 °C": 22.0, "400 °C": 25.1}, "paths": [{"whole_spin": "singlet", "tries": 128, "path": "The lowest found. A lower one may exist.", "stages": [{"saddle_between": "the reactants' complex and the products' complex, by descents on the potential, whose saddle is like this one", "imaginary_mode_cm-1": "612i", "enthalpy_over_the_free_reactants_at_298_K_kJ_mol": {"ωB97M-V": -16.8, "PW6B95-D3(BJ)": -19.4, "PBE0-D3(BJ)": -20.3, "r²SCAN-D4": -25.1, "CCSD(T)": -28.4, "range": "11.6 kJ/mol, 53% of their mean size", "signs": "agree"}, "of_which_zero_point_kJ_mol": -2.4, "entropy_at_298_K_J_mol_K": -192.1, "parting": ["W–F 2.30 Å, order 0.29", "H–N 1.31 Å, order 0.39"], "forming": ["W–N 2.10 Å, order 0.73; summed over that group's 2 donor atoms, 1.23", "H–F 1.12 Å, order 0.55"], "charge_on_the_first_reactants_atoms_e": -0.41, "structure_Å": "W 0.00 0.00 0.00; F 0.02 0.21 2.29; F 1.79 -0.52 -0.08; F 0.82 1.71 0.15; F -0.20 -1.83 0.45; O -0.42 0.08 -1.62; C -2.67 -0.94 1.56; H -3.59 -0.49 1.98; H -1.91 -1.05 2.34; H -2.89 -1.93 1.15; N -2.16 -0.09 0.47; C -3.13 0.05 -0.62; H -2.71 0.71 -1.39; H -3.30 -0.93 -1.06; H -4.07 0.46 -0.23; N -1.55 1.11 0.88; H -0.83 0.87 1.94; H -1.97 1.96 0.52"}], "lowest_complexes_found": [{"what": "the reactants' complex", "enthalpy_over_the_free_reactants_at_298_K_kJ_mol": {"ωB97M-V": -110.4, "PW6B95-D3(BJ)": -104.0, "PBE0-D3(BJ)": -100.3, "r²SCAN-D4": -105.3, "range": "10.1 kJ/mol, 10% of their mean size", "signs": "agree"}, "entropy_at_298_K_J_mol_K": -176.2, "parting": ["W–F 1.87 Å, order 0.94", "H–N 1.01 Å, order 0.98"], "forming": ["W–N 2.48 Å, order 0.28", "H–F 2.10 Å, order 0.00"], "charge_on_the_first_reactants_atoms_e": -0.18}]}], "rates": {"°C": [100, 200, 300, 400], "log10_rate_constant_cm3_per_molecule_and_s": {"ωB97M-V": [-14.1, -14.4, -14.6, -14.6], "PW6B95-D3(BJ)": [-13.7, -14.1, -14.3, -14.4], "PBE0-D3(BJ)": [-13.6, -14.0, -14.2, -14.4], "r²SCAN-D4": [-13.0, -13.5, -13.8, -14.0], "CCSD(T)": [-12.5, -13.1, -13.5, -13.7], "range": [1.6, 1.3, 1.1, 0.9]}, "ωB97M-V_log10_chance_per_collision": [-4.6, -5.0, -5.2, -5.3], "ωB97M-V_limited_at_300_°C_by": "a saddle", "ωB97M-V_tunnelling_factor_at_the_highest_saddle": [1.0, 1.0, 1.0, 1.0]}, "doubts": ["Some of these results are doubtful; see the notes after them."], "notes_on_the_results": {"doubts": ["Its highest saddle lies below the free reactants in electronic energy, where transition-state theory overstates the rate. No barrier was sought on the way into the complex before it."]}, "run_times": ["search over shapes, conformers and spins, with the learned potential OrbMol-v2, 4 runs (2 to 16 atoms): 12 to 48 s each on 4 vCPUs (AMD EPYC, Intel Xeon).", "ωB97X-D3(BJ) relaxations and vibrations, and single points in four functionals, in PySCF, 2 runs (6 to 16 atoms): 185 to 1,861 s each on 8 vCPUs (AMD EPYC).", "ωB97X-D3(BJ) relaxations and vibrations, and single points in four functionals, in PySCF, 2 runs (2 to 12 atoms): 10 to 291 s each on 4 vCPUs (AMD EPYC).", "search for a reaction's path, with the learned potential OrbMol-v2, 2 runs (18 atoms): 418 to 423 s each on 16 vCPUs (Intel Xeon).", "ωB97X-D3(BJ) saddle search and vibrations, and single points in four functionals, in PySCF (18 atoms): 894 s on 16 vCPUs (AMD EPYC).", "ωB97X-D3(BJ) relaxation of a complex, its vibrations, and single points in four functionals, in PySCF (18 atoms): 1,064 s on 16 vCPUs (AMD EPYC).", "CCSD(T) in a triple-zeta basis, and MP2 in that and a quadruple-zeta one, in PySCF, 2 runs (16 to 18 atoms): 3,835 to 7,937 s each on 32 vCPUs (AMD EPYC, Intel Xeon).", "CCSD(T) in a triple-zeta basis, and MP2 in that and a quadruple-zeta one, in PySCF, 2 runs (6 to 12 atoms): 357 to 486 s each on 8 vCPUs (AMD EPYC).", "CCSD(T) in a triple-zeta basis, and MP2 in that and a quadruple-zeta one, in PySCF (2 atoms): 4 s on 4 vCPUs (AMD EPYC)."]}